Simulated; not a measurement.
{"series": "The ideal strength of B2 CoAl in tension along [1 1 1], by pressure", "what_changes": "the hydrostatic pressure", "about": "These values are gathered from the members' own records, and the series may have further members that aren't given here. A pair of members is compared in the methods that have both. The methods disagree on it if two put it in opposite orders, each by more than any stated margin, and it's otherwise too close to tell if one is within that margin. Signs are counted likewise. A percentage is null where the mean size is within the margin. Agreement between methods doesn't show that they're right.", "quantities": [{"quantity": "the peak stress, in GPa", "methods_and_checks": [{"for": ["-2 GPa", "4 GPa", "8 GPa"], "about": "The ideal strength is the first peak of the true stress against the engineering strain, along a path that keeps the cell's periodicity and the symmetry that the load leaves. It is an upper bound for a crystal with no defects, and real ones usually fail far below it. Each functional followed its own path in VASP 6.6.1 (a patched build). Values of this sort haven't been checked against measurements."}, {"for": ["0 GPa"], "about": "The ideal strength is the first peak of the true stress against the engineering strain, along a path that keeps the cell's periodicity and the symmetry that the load leaves. It is an upper bound for a crystal with no defects, and real ones usually fail far below it. Each functional followed its own path in VASP 6.6.1 (a patched build). On the cases calculated so far, the main method missed its check against published measurements, most of them taken from abstracts or at second hand: the limit in tension should be at least the strength of the best whiskers, nanowires and sheets, and was 2.4 times that at the median of 31 axes. But it was over 10% below in 5, mostly fcc metals along [1 1 0], whose measurements are themselves doubtful. Over all, the order was right in 84% of the pairs whose measurements differ by over 30%."}], "members": [{"member": "-2 GPa", "note": "At the highest stress, r²SCAN has a state with moments of up to 0.78 μB that is 21.9 meV an atom lower. On the same structure its stress is about 28.7 GPa, against 32.1 without spin. That order isn't included.", "r2SCAN": 32.1, "PBEsol": 28.3, "RPBE": 24.5}, {"member": "0 GPa", "note": "At the highest stress, r²SCAN has a state with moments of up to 0.75 μB that is 18.8 meV an atom lower. On the same structure its stress is about 30.4 GPa, against 33.5 without spin. That order isn't included.", "r2SCAN": 33.5, "PBEsol": 29.7, "RPBE": 25.9}, {"member": "4 GPa", "note": "At the highest stress, r²SCAN has a state with moments of up to 0.75 μB that is 17.8 meV an atom lower. On the same structure its stress is about 33.3 GPa, against 36.3 without spin. That order isn't included.", "r2SCAN": 36.3, "PBEsol": 32.3, "RPBE": 28.6}, {"member": "8 GPa", "note": "At the highest stress, r²SCAN has a state with moments of up to 0.69 μB that is 12.9 meV an atom lower. On the same structure its stress is about 36.4 GPa, against 39.0 without spin. That order isn't included.", "r2SCAN": 39.0, "PBEsol": 34.9, "RPBE": 31.3}], "agreement": {"margin": 0.2, "all methods": {"on_each_member's_sign": {"agree": 4, "disagree": 0}, "on_each_pair's_order": {"agree": 6, "disagree": 0}}, "PBEsol against r2SCAN": {"on_each_member's_sign": {"agree": 4, "disagree": 0}, "on_each_pair's_order": {"agree": 6, "disagree": 0}, "mean_difference": -3.93, "mean_absolute_difference_as_percent_of_the_mean_size": 11.1, "mean_absolute_difference_in_changes_between_members_as_percent_of_their_mean_size": 4.7}, "RPBE against r2SCAN": {"on_each_member's_sign": {"agree": 4, "disagree": 0}, "on_each_pair's_order": {"agree": 6, "disagree": 0}, "mean_difference": -7.65, "mean_absolute_difference_as_percent_of_the_mean_size": 21.7, "mean_absolute_difference_in_changes_between_members_as_percent_of_their_mean_size": 1.7}}}, {"quantity": "the strain at the peak, in per cent", "methods_and_checks": [{"for": ["-2 GPa", "4 GPa", "8 GPa"], "about": "The ideal strength is the first peak of the true stress against the engineering strain, along a path that keeps the cell's periodicity and the symmetry that the load leaves. It is an upper bound for a crystal with no defects, and real ones usually fail far below it. Each functional followed its own path in VASP 6.6.1 (a patched build). Values of this sort haven't been checked against measurements."}, {"for": ["0 GPa"], "about": "The ideal strength is the first peak of the true stress against the engineering strain, along a path that keeps the cell's periodicity and the symmetry that the load leaves. It is an upper bound for a crystal with no defects, and real ones usually fail far below it. Each functional followed its own path in VASP 6.6.1 (a patched build). On the cases calculated so far, the main method missed its check against published measurements, most of them taken from abstracts or at second hand: the limit in tension should be at least the strength of the best whiskers, nanowires and sheets, and was 2.4 times that at the median of 31 axes. But it was over 10% below in 5, mostly fcc metals along [1 1 0], whose measurements are themselves doubtful. Over all, the order was right in 84% of the pairs whose measurements differ by over 30%."}], "members": [{"member": "-2 GPa", "note": "At the highest stress, r²SCAN has a state with moments of up to 0.78 μB that is 21.9 meV an atom lower. On the same structure its stress is about 28.7 GPa, against 32.1 without spin. That order isn't included.", "r2SCAN": 25.0, "PBEsol": 25.0, "RPBE": 25.0}, {"member": "0 GPa", "note": "At the highest stress, r²SCAN has a state with moments of up to 0.75 μB that is 18.8 meV an atom lower. On the same structure its stress is about 30.4 GPa, against 33.5 without spin. That order isn't included.", "r2SCAN": 25.0, "PBEsol": 25.0, "RPBE": 25.0}, {"member": "4 GPa", "note": "At the highest stress, r²SCAN has a state with moments of up to 0.75 μB that is 17.8 meV an atom lower. On the same structure its stress is about 33.3 GPa, against 36.3 without spin. That order isn't included.", "r2SCAN": 27.5, "PBEsol": 25.0, "RPBE": 25.0}, {"member": "8 GPa", "note": "At the highest stress, r²SCAN has a state with moments of up to 0.69 μB that is 12.9 meV an atom lower. On the same structure its stress is about 36.4 GPa, against 39.0 without spin. That order isn't included.", "r2SCAN": 27.5, "PBEsol": 25.0, "RPBE": 25.0}], "agreement": {"margin": 2.0, "all methods": {"on_each_member's_sign": {"agree": 4, "disagree": 0}, "on_each_pair's_order": {"agree": 0, "disagree": 0, "too_close_to_tell": 6}}, "PBEsol against r2SCAN": {"on_each_member's_sign": {"agree": 4, "disagree": 0}, "on_each_pair's_order": {"agree": 0, "disagree": 0, "too_close_to_tell": 6}, "mean_difference": -1.25, "mean_absolute_difference_as_percent_of_the_mean_size": 4.8, "mean_absolute_difference_in_changes_between_members_as_percent_of_their_mean_size": null}, "RPBE against r2SCAN": {"on_each_member's_sign": {"agree": 4, "disagree": 0}, "on_each_pair's_order": {"agree": 0, "disagree": 0, "too_close_to_tell": 6}, "mean_difference": -1.25, "mean_absolute_difference_as_percent_of_the_mean_size": 4.8, "mean_absolute_difference_in_changes_between_members_as_percent_of_their_mean_size": null}}}]}